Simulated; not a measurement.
{"formula": "Ti2Ni2GeSb", "space_group": "I-42d", "property": "phonon spectrum", "method": {"name": "harmonic phonons by finite displacements in r²SCAN", "program": "The DFT code for the forces and phonopy 4.13 for the interpolation, with our own scripts for the force constants and sums", "known_error": "In our tests on crystals that r²SCAN makes metals without moments, the entropy at 298 K was typically 2% from the measured one and at worst 13% too low (13 crystals), the highest optical frequency at Γ, without any longitudinal shift, typically 4% and at worst 14% (14), and the zone's boundary wasn't tested."}, "notes": ["The force constants are from frozen waves at 4 distinct wavevectors, on a superlattice that is at least 11 Å across.", "The electrons are smeared by 0.15 eV, which weakens any anomaly that comes from the Fermi surface.", "The sums over the modes are given whether or not the crystal survives to each temperature, and leave out anharmonicity, thermal expansion and the electrons' part.", "The k-points can move a metal's low modes far: in our tests a denser mesh raised one by half in one metal, and made a large imaginary one real in another.", "An instability that the Fermi surface causes between the calculated wavevectors could be missed, as could a weak one to a uniform strain.", "The Debye temperature is that of a Debye spectrum with the same mean frequency, and can lie far from the usual one, which rests on the sound waves.", "The dispersion's lines are in the reciprocal axes of the conventional cell, and run from Γ up to the wave that doubles the primitive cell. A point with * is interpolated, which is least sure for the lowest branches, and can make a real mode imaginary.", "Wavevectors q are in the reciprocal axes of the conventional cell.", "The values leave out spin–orbit coupling."], "structure": {"cell": {"a": 5.778, "c": 11.509}, "sites": [["Ti", "8c", 0, 0, 0.2444], ["Ni", "8d", 0.2396, 0.25, 0.125], ["Ge", "4a", 0, 0, 0], ["Sb", "4b", 0, 0, 0.5]], "relaxed_in": "r²SCAN", "starting_structure": "a guess, made by putting other elements into another crystal's structure, and relaxing or resizing it with learned potentials"}, "values": {"has_imaginary_modes": false, "highest_frequency_cm-1": 294, "optical_frequencies_at_gamma_cm-1": [114, 115, 115, 135, 135, 142, 142, 142, 160, 166, 166, 193, 195, 195, 196, 210, 223, 223, 228, 231, 233, 242, 245, 245, 247, 255, 255, 265, 266, 289, 289, 294, 294], "frequencies_at_zone_boundary_cm-1": {"q = (0, 0, 1)": [87, 87, 87, 87, 124, 124, 128, 128, 131, 131, 150, 150, 187, 187, 189, 189, 194, 194, 210, 210, 214, 214, 214, 214, 244, 244, 249, 249, 250, 250, 277, 277, 286, 286, 294, 294], "q = (1/2, 0, 1/2)": [91, 94, 100, 101, 121, 128, 132, 136, 141, 152, 156, 157, 173, 177, 182, 182, 198, 201, 202, 208, 212, 216, 225, 226, 233, 239, 240, 243, 258, 262, 264, 265, 268, 270, 291, 293], "q = (1/2, 1/2, 0)": [110, 110, 115, 115, 121, 121, 125, 125, 152, 152, 171, 171, 184, 184, 188, 188, 194, 194, 206, 206, 214, 214, 216, 216, 228, 228, 236, 236, 253, 253, 266, 266, 270, 270, 274, 274]}, "dispersion_cm-1": {"(ζ, 0, 0)": {"ζ = 0": [0, 0, 0, 114, 115, 115, 135, 135, 142, 142, 142, 160, 166, 166, 193, 195, 195, 196, 209, 223, 223, 228, 231, 233, 242, 245, 245, 247, 255, 255, 265, 266, 289, 289, 294, 294], "ζ = 1/2*": [87, 89, 108, 115, 116, 119, 131, 136, 141, 147, 159, 161, 168, 179, 184, 187, 196, 200, 204, 208, 215, 220, 221, 226, 231, 236, 239, 242, 251, 256, 266, 269, 272, 275, 291, 293], "ζ = 1": [87, 87, 87, 87, 124, 124, 128, 128, 131, 131, 150, 150, 187, 187, 189, 189, 194, 194, 210, 210, 214, 214, 214, 214, 244, 244, 249, 249, 250, 250, 277, 277, 286, 286, 294, 294]}, "(ζ, ζ, 0)": {"ζ = 0": [0, 0, 0, 114, 115, 115, 135, 135, 142, 142, 142, 160, 166, 166, 193, 195, 195, 196, 209, 223, 223, 228, 231, 233, 242, 245, 245, 247, 255, 255, 265, 266, 289, 289, 294, 294], "ζ = 1/4*": [61, 67, 113, 115, 125, 126, 128, 133, 134, 145, 154, 155, 174, 174, 187, 192, 195, 196, 209, 212, 217, 220, 226, 229, 237, 238, 241, 248, 251, 251, 268, 270, 278, 279, 283, 284], "ζ = 1/2": [110, 110, 115, 115, 121, 121, 125, 125, 152, 152, 171, 171, 184, 184, 188, 188, 194, 194, 206, 206, 214, 214, 216, 216, 228, 228, 236, 236, 253, 253, 266, 266, 270, 270, 274, 274]}, "(0, 0, ζ)": {"ζ = 0": [0, 0, 0, 114, 115, 115, 135, 135, 142, 142, 142, 160, 166, 166, 193, 195, 195, 196, 209, 223, 223, 228, 231, 233, 242, 245, 245, 247, 255, 255, 265, 266, 289, 289, 294, 294], "ζ = 1/2*": [48, 48, 83, 108, 108, 121, 131, 131, 134, 136, 136, 157, 177, 177, 190, 193, 202, 202, 205, 215, 220, 220, 220, 221, 247, 247, 251, 253, 253, 254, 266, 266, 287, 287, 294, 294], "ζ = 1": [87, 87, 87, 87, 124, 124, 128, 128, 131, 131, 150, 150, 187, 187, 189, 189, 194, 194, 210, 210, 214, 214, 214, 214, 244, 244, 249, 249, 250, 250, 277, 277, 286, 286, 294, 294]}}, "density_of_states": {"bin_width_cm-1": 20, "percent_of_modes": [0, 0, 1, 1, 3, 8, 12, 7, 5, 13, 13, 10, 11, 11, 6]}, "mean_frequency_cm-1": 195, "mean_frequency_by_element_cm-1": {"Ti": 221, "Ni": 197, "Ge": 178, "Sb": 157}, "debye_temperature_of_the_mean_frequency_K": 374, "widest_gap_cm-1": 0, "zero_point_energy_meV_per_atom": 36.3, "vibrational_free_energy_meV_per_atom": {"50 K": 36, "100 K": 34, "200 K": 19, "298 K": -6, "600 K": -125, "1000 K": -342}, "vibrational_entropy_J_per_K_mol_atoms": {"50 K": 1.6, "100 K": 7.7, "200 K": 20.0, "298 K": 28.8, "600 K": 45.6, "1000 K": 58.1}, "isochoric_heat_capacity_J_per_K_mol_atoms": {"50 K": 4.5, "100 K": 13.6, "200 K": 21.0, "298 K": 23.0, "600 K": 24.5, "1000 K": 24.8}, "isochoric_specific_heat_at_298_K_J_per_g_K": 0.339, "mean_on_site_force_constant_N_per_m": {"Ti": 147, "Ni": 144, "Ge": 147, "Sb": 203}, "rms_displacement_along_one_axis_at_298_K_Å": {"Ti": 0.07, "Ni": 0.071, "Ge": 0.069, "Sb": 0.064}, "rms_displacement_along_one_axis_at_0_K_Å": {"Ti": 0.042, "Ni": 0.04, "Ge": 0.038, "Sb": 0.032}, "rms_displacement_by_axis_at_298_K_Å": {"Ti": {"c": 0.069, "perpendicular to c": 0.071}, "Ni": {"c": 0.07, "perpendicular to c": 0.071}, "Ge": {"c": 0.067, "perpendicular to c": 0.07}, "Sb": {"c": 0.065, "perpendicular to c": 0.063}}}, "ground_state": {"method": "r²SCAN", "program": "dft", "energy_above_hull_meV_per_atom": 39, "magnetic_order": "none"}, "notes_on_the_results": {"notes": ["The zone's boundary is listed only where a wave doubles the cell. The softest mode there has 48% of its kinetic energy on Sb, 25% on Ni and 17% on Ti, and moves the atoms mostly perpendicular to c. Sb moves furthest.", "The spectrum has no gap wider than 6 cm⁻¹."]}, "run_times": {"this_property": ["r²SCAN single point (12 atoms, 8×8×8 k-mesh): 43 s on 4 vCPUs (AMD EPYC).", "r²SCAN single point, 45 runs: from 30 s (12 atoms, 8×8×8 k-mesh) to 2.5 min (24 atoms, 256 k-points) on 16 vCPUs (AMD EPYC), summing to 75 min.", "phonopy, phonon spectrum and thermal properties from given force constants (12 atoms): 5 s on 4 vCPUs (Intel Xeon).", "phonopy, phonon density of states from given force constants (12 atoms): 2 s on 4 vCPUs (AMD EPYC).", "phonopy, phonon dispersion from given force constants (12 atoms): 2 s on 4 vCPUs (AMD EPYC).", "Together these used 20 vCPU-hours."]}}